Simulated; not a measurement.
{"formula": "CsAgMgTe2", "space_group": "I-4m2", "property": "effective masses", "method": {"name": "r²SCAN+rVV10 without spin–orbit coupling or phonons, as the bare bands' conductivity masses, averaged over each edge's carriers at 300 K", "program": "The DFT code and BoltzTraP2 26.3.1", "known_error": "In our tests against HSE06 with spin–orbit coupling, r²SCAN's mean masses were 8% off for the electrons of 12 semiconductors and 13% off for the holes of nine, which were mostly too light."}, "notes": ["A carrier's mass is the harmonic mean over directions.", "The distance to the next band is the least at one k-point, among the states within 0.1 eV of the edge.", "Spin–orbit coupling on its heavy atoms can change the masses markedly.", "Spin–orbit coupling splits a degenerate valence top, and can make the holes' density-of-states mass lighter.", "The remaining notes are on the crystal's structure and ground state.", "r²SCAN+rVV10 puts Cu's and Ag's filled d levels too high, so such a compound's gap is typically 0.6 to 1.1 eV too narrow, and can close.", "With spin–orbit coupling a gap in r²SCAN+rVV10 is usually too narrow, so it needn't be nearer the real one than the gap without."], "structure": {"cell": {"a": 4.568, "c": 15.754}, "sites": [["Cs", "2a", 0, 0, 0], ["Ag", "2c", 0, 0.5, 0.25], ["Mg", "2d", 0, 0.5, 0.75], ["Te", "4e", 0, 0, 0.3583]], "relaxed_in": "r²SCAN+rVV10", "starting_structure": "a guess, made by putting other elements into another crystal's structure, and relaxing or resizing it with learned potentials"}, "values": {"electron_mass_mₑ": 0.21, "electron_masses_by_direction_mₑ": {"in the ab plane": 0.22, "along c": 0.2}, "electron_density_of_states_mass_mₑ": 0.2, "effective_density_of_conduction_states_at_300_K_per_cm3": 2.3e+18, "conduction_bottom_at": "Γ", "distance_to_the_next_conduction_band_eV": 0.55, "hole_mass_mₑ": 0.91, "hole_masses_by_direction_mₑ": {"in the ab plane": 0.62, "along c": 13}, "hole_density_of_states_mass_mₑ": 3.0, "effective_density_of_valence_states_at_300_K_per_cm3": 1.3e+20, "valence_top_at": "Γ", "distance_to_the_next_valence_band_eV": 0.0}, "ground_state": {"method": "r²SCAN+rVV10", "program": "dft", "energy_above_hull_meV_per_atom": 0, "magnetic_order": "none"}, "notes_on_the_results": {"notes": ["Two bands meet at the valence top, to within 5 meV."]}, "run_times": {"this_property": ["r²SCAN+rVV10 single point with band energies, 4 runs (5 atoms, 75 k-points): from 6 s (bands at 1 k-point) to 23 s (bands at 143 k-points) on 4 vCPUs (Intel Xeon), summing to 56 s.", "r²SCAN+rVV10 single point with band energies, 3 runs (5 atoms, 75 k-points): from 9 s (bands at 251 k-points) to 16 s (bands at 320 k-points) on 16 vCPUs (Intel Xeon), summing to 39 s.", "BoltzTraP2, band interpolation and Boltzmann transport (5 atoms, 5 bands, 596 irreducible k-points): 22 s on 4 vCPUs (AMD EPYC).", "Together these used 16 vCPU-minutes."]}}